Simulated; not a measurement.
{"property": "energy of slip along a plane", "host": "AlP", "host_structure": "zinc-blende", "slip": "slip by 1/6[1 1 -2] on (1 1 1), in the glide set, beside an intrinsic fault, as in twinning", "series": ["The slip by 1/6[1 1 -2] on (1 1 1), in the glide set, beside an intrinsic fault, as in twinning in zinc-blende crystals", "Slip in zinc-blende AlP"], "definition": "It's the generalised stacking-fault energy: the excess over the perfect crystal, for each unit of area, as the crystal above a plane slips on that below. Its highest value is the unstable fault energy, and isn't a dislocation's Peierls barrier. On the straight path the atoms and the cell relax only along the normal. No atom relaxes along the vector, and the plane keeps its smallest cell, so a lower route may exist.", "method": "r²SCAN, with plane waves and PAW, in a leaning periodic cell of 14 atoms with no vacuum, and one slip plane in its 22 Å. The learned potential PET-MAD mapped 99 shifts, up to 0.8 Å to either side of the straight path. It found no route over 4% lower, and r²SCAN's top fell by under 2% when it was shaken and freed sideways. The plane waves faded out smoothly about a cutoff of 300 eV, with Gaussian smearing of 0.05 eV, and energies are taken to zero width. It was relaxed on 7×7×1 k-points, and its energy is on 12×12×1. The DFT code's search for lower electronic states ran on each final structure, and included magnetic ones. HSE06, PBEsol and LDA repeated the highest points and the end as single points on r²SCAN's structures, at 300, 300 and 300 eV. The structures were scaled by 0.998 for PBEsol and 0.992 for LDA, which brings the pure host to that functional's own volume. HSE06 took the coarser mesh, and its energies add r²SCAN's change from that to the finer one. There is no spin–orbit coupling, and no vibration or temperature. Neighbours are listed out to 2.89 Å, or to 1.22 times the nearest one's distance if that is more.", "known_errors": "The energy of slip hasn't been checked against measurements. Cells half as long again moved six curves' tops by 0.3% on average. A search on a wider grid, with about four times the points, found no lower unbroken path for any of 20 curves drawn at random.", "geometry_r2SCAN": {"vector_in_the_printed_cells_ang": [1.937, 1.118, 0.0], "its_length_ang": 2.236, "gap_between_the_atomic_planes_ang": 0.791}, "straight_path": {"highest_energy_mJ_per_m2": {"r2SCAN": 1483, "HSE06": 1490, "PBEsol": 1429, "LDA": 1470}, "agreement": "The methods agree on the sign. They span 61, or 4% of their mean size.", "its_share_of_the_vector": 0.5, "steepest_slope_r2SCAN_GPa": 21.32, "curve_r2SCAN": {"share_of_the_vector": [0.0, 0.1, 0.2, 0.3, 0.4, 0.5, 0.6, 0.7, 0.8, 0.9, 1.0], "energy_mJ_per_m2": [22.2, 255, 712, 1130, 1396, 1483, 1391, 1122, 703, 248, 18.7], "restoring_stress_GPa": [0.0, 18.0, 20.94, 15.69, 7.92, -0.12, -8.12, -15.79, -20.88, -17.82, 0.0], "expansion_along_the_normal_ang": [0.02, 0.06, 0.12, 0.19, 0.23, 0.25, 0.23, 0.18, 0.12, 0.06, 0.02], "gap_on_the_mesh_eV": [2.05, 1.66, 1.02, 0.57, 0.36, 0.32, 0.42, 0.68, 1.16, 1.8, 2.18], "shortest_distance_across_the_plane_ang": ["P–Al 2.37", "P–Al 2.29", "P–Al 2.25", "P–Al 2.23", "P–Al 2.22", "P–Al 2.22", "P–Al 2.22", "P–Al 2.23", "P–Al 2.25", "P–Al 2.29", "P–Al 2.37"]}, "at_the_highest_point_r2SCAN": {"on_the_coarser_mesh_mJ_per_m2": 1493, "nearest_inequivalent_atoms": [{"element": "P", "height_ang": -3.68, "neighbours_ang": "4 Al at 2.373", "bader_charge_e": -2.2}, {"element": "Al", "height_ang": -2.88, "neighbours_ang": "1 P at 2.342, 3 P at 2.373", "bader_charge_e": 2.22}, {"element": "P", "height_ang": -0.54, "neighbours_ang": "2 Al at 2.220, 1 Al at 2.342", "bader_charge_e": -2.17}, {"element": "Al", "height_ang": 0.54, "neighbours_ang": "2 P at 2.220, 1 P at 2.347", "bader_charge_e": 2.17}, {"element": "P", "height_ang": 2.89, "neighbours_ang": "1 Al at 2.347, 3 Al at 2.371", "bader_charge_e": -2.24}, {"element": "Al", "height_ang": 3.68, "neighbours_ang": "1 P at 2.365, 3 P at 2.371", "bader_charge_e": 2.22}], "cell_ang": [[3.874, 0.0, 0.0], [1.937, 3.355, 0.0], [-0.968, -0.559, 22.386]], "atoms_ang": ["Al 1.937 1.118 0.264", "P 1.937 1.118 2.628", "Al 3.874 2.236 3.433", "P 3.874 2.236 5.805", "Al 1.937 1.118 6.598", "P 1.937 1.118 8.940", "Al 4.842 2.796 10.024", "P 4.842 2.796 12.371", "Al 0.968 0.559 13.159", "P 0.968 0.559 15.525", "Al 2.905 1.677 16.323", "P 2.905 1.677 18.688", "Al 4.842 2.796 19.487", "P 4.842 2.796 21.852"]}}, "energy_at_the_straight_path's_end_mJ_per_m2": {"r2SCAN": 18.7, "HSE06": 14.8, "PBEsol": 6.6, "LDA": 8.1}, "perfect_crystal_r2SCAN": {"space_group": "F-43m (216)", "unstrained_cell_to_which_the_indices_refer": {"a_ang": 5.478, "b_ang": 5.478, "c_ang": 5.478, "alpha": 90.0, "beta": 90.0, "gamma": 90.0}, "bulk_modulus_at_fixed_shape_and_sites_GPa": 90, "unstrained_gap_eV": 1.92, "atoms": [{"element": "Al", "neighbours_ang": "4 P at 2.372", "bader_charge_e": 2.21}, {"element": "P", "neighbours_ang": "4 Al at 2.372", "bader_charge_e": -2.21}]}, "run_times": ["r²SCAN relaxation of the perfect crystal, in the DFT code (2 atoms): 7 s on 8 vCPUs (AMD EPYC).", "a search of paths of slip on the learned potential PET-MAD (8 atoms): 16 s on 16 vCPUs (AMD EPYC).", "r²SCAN single points of the perfect crystal, in the DFT code (14 atoms): 34 s on 8 vCPUs (Intel Xeon).", "r²SCAN relaxations and single points along a slip, in the DFT code, 2 runs (14 atoms): 27 to 350 s each on 16 vCPUs (Intel Xeon).", "HSE06 single points on r²SCAN's structures, in the DFT code (14 atoms): 158 s on 16 vCPUs (Intel Xeon).", "PBEsol search for the perfect crystal's volume, in the DFT code (2 atoms): 6 s on 8 vCPUs (Intel Xeon).", "PBEsol single points on r²SCAN's structures, in the DFT code (14 atoms): 18 s on 16 vCPUs (Intel Xeon).", "LDA search for the perfect crystal's volume, in the DFT code (2 atoms): 8 s on 8 vCPUs (Intel Xeon).", "LDA single points on r²SCAN's structures, in the DFT code (14 atoms): 24 s on 16 vCPUs (Intel Xeon)."]}